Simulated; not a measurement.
{"material": "Cmce KO(111) on Fdd2 PdF₄(100)", "family": "junctions of semiconductors and insulators", "design": {"substrate": "PdF4", "film": "KO", "fit": 1}, "method": "Our DFT code. r²SCAN+rVV10 with PAW at 480 eV and a dipole correction, on two stoichiometric slabs that meet at one interface, in vacuum. A metal's slab is about 12 Å thick, and another's about 18 to 22 Å, or less in the densest crystals. The learned potential PET-MAD, with D3, thins the strained film, relaxes each slab's far face, and searches the placings of a few stored endings. It moves a magnetic metal, and some other magnets, only as a whole, and those thin as a usual metal does. For up to three pairs of endings, DFT then relaxes up to 6 Å on each side of the interface, with the rest of the film rigid, and the same atoms of each slab alone. The values are those of the pair with the highest work of separation less the cost of its two cuts, which is the potential's less what the bare slabs gain in DFT. Band edges are the unstrained bulk crystals' in HSE06, plus spin–orbit shifts from r²SCAN in VASP where an element is as heavy as Cu (in a magnet, only with Se, Br, Te or I). They are lined up by the atoms' potentials in each slab's middle, and followed to the interface along any field there. Where a metal's carriers enter r²SCAN's own bands, they are read just behind the relaxed atoms. The crystals were relaxed once beforehand in VASP's r²SCAN+rVV10, and PET-MAD ranked their faces.", "check_against_measurements": {"summary": "The valence offsets were compared with published measurements on 103 pairs, whatever face was measured, and the conduction offsets on 40, many of them derived from measured gaps. They were 0.91 and 0.93 eV off (root mean square). Half of the valence offsets were within 0.38 eV, but 19 missed by over 1 eV, and the worst by 3.9 eV. Sorted afterwards, those with a face that is said to be made neutral by a partly filled plane, or with a warning of a field, did no better than predicting no change, and those with a gap of over 6 eV were about 1.2 eV off. The work and the dipole are unchecked. About a fifth of the library was added after this comparison: most of its magnets, ordered alloys and semimetals, every crystal of over 24 atoms, and those with Pr, Nd or a noble gas.", "properties": {"valence offset": {"bar": "missed, with a mean error in a change of 0.92 eV, against a bar of 0.35 and 1.76 for predicting no change", "least_change_taken_as_resolved": "0.95 eV"}, "conduction offset": {"bar": "missed, with a mean error in a change of 0.70 eV, against a bar of 0.35 and 1.42 for predicting no change", "least_change_taken_as_resolved": "0.95 eV"}}}, "no_result": "In the learned potential PET-MAD the two crystals' atoms mix at once, so the search found no abrupt interface.", "run_times": ["r²SCAN+rVV10 potentials and edges of a bulk crystal in our DFT code, 2 runs (8 to 10 atoms): 4 to 9 s each on 16 vCPUs (AMD EPYC).", "HSE06 band edges of a bulk crystal in our DFT code, 2 runs (8 to 10 atoms): 7 to 19 s each on 16 vCPUs (AMD EPYC, Intel Xeon)."]}